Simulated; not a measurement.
{"formula": "Lu5Y11O24", "space_group": "P1", "property": "effective masses", "method": {"name": "r²SCAN without spin–orbit coupling or phonons, as the bare bands' conductivity masses, averaged over each edge's carriers at 300 K", "program": "The DFT code and BoltzTraP2 26.3.1", "known_error": "We have no test on bands as narrow as its holes', whose masses depend strongly on the functional, and whose real carriers often hop as small polarons, while in our tests the electrons' masses of 12 semiconductors were 8% off HSE06's."}, "notes": ["A carrier's mass is the harmonic mean over directions.", "The distance to the next band is the least at one k-point, among the states within 0.1 eV of the edge.", "r²SCAN puts lutetium's filled 4f level too high, so it may form the valence top here or mix into it, where a real crystal's doesn't.", "Coordinates of k are in the reciprocal axes of the conventional cell.", "The remaining notes are on the crystal's structure and ground state.", "The gap in r²SCAN is typically 20 to 30% too narrow, by our tests."], "values": {"electron_mass_mₑ": 0.54, "electron_masses_by_direction_mₑ": {"at 19° from [110]": 0.54, "across that direction": 0.53}, "electron_density_of_states_mass_mₑ": 0.52, "effective_density_of_conduction_states_at_300_K_per_cm3": 9.4e+18, "conduction_bottom_at": "Γ", "distance_to_the_next_conduction_band_eV": 0.53, "hole_mass_mₑ": 5.1, "hole_masses_by_direction_mₑ": {"at 2° from [101]": 2.8, "at 4° from the normal to the ac plane": 7.6, "at 4° from [10−1]": 9.8}, "hole_density_of_states_mass_mₑ": 7.1, "effective_density_of_valence_states_at_300_K_per_cm3": 4.7e+20, "valence_top_at": "near k = (0.15, 0.15, −0.13)", "distance_to_the_next_valence_band_eV": 0.0}, "structure": {"cell": {"a": 9.115, "b": 9.115, "c": 9.115, "alpha": 109.45, "beta": 109.45, "gamma": 109.4}, "sites": [["Lu", "1a", 0, 0, 0], ["Lu", "1a", 0.0328, 0.2825, 0.8169], ["Lu", "1a", 0.2815, 0.8155, 0.0325], ["Lu", "1a", 0.4669, 0.7828, 0.7516], ["Lu", "1a", 0.5298, 0.2812, 0.3147], ["Y", "1a", 0.2167, 0.2501, 0.5328], ["Y", "1a", 0.2493, 0.5306, 0.283], ["Y", "1a", 0.2503, 0.0333, 0.7861], ["Y", "1a", 0.4978, 0.5647, 0.0641], ["Y", "1a", 0.4998, 0.0636, 0.5643], ["Y", "1a", 0.717, 0.7511, 0.5342], ["Y", "1a", 0.7473, 0.0324, 0.2807], ["Y", "1a", 0.7506, 0.5329, 0.7824], ["Y", "1a", 0.782, 0.3127, 0.0326], ["Y", "1a", 0.9677, 0.7827, 0.2491], ["Y", "1a", 0.9994, 0.5007, 0.5035], ["O", "1a", 0.0117, 0.2587, 0.0535], ["O", "1a", 0.0208, 0.5737, 0.2941], ["O", "1a", 0.0229, 0.763, 0.0204], ["O", "1a", 0.2082, 0.7625, 0.7557], ["O", "1a", 0.2177, 0.9899, 0.513], ["O", "1a", 0.2339, 0.5641, 0.0402], ["O", "1a", 0.2641, 0.5053, 0.5282], ["O", "1a", 0.2806, 0.0761, 0.058], ["O", "1a", 0.2895, 0.3028, 0.8152], ["O", "1a", 0.477, 0.486, 0.2706], ["O", "1a", 0.4789, 0.3035, 0.5402], ["O", "1a", 0.4873, 0.8014, 0.512], ["O", "1a", 0.5052, 0.0184, 0.3097], ["O", "1a", 0.5179, 0.7932, 0.0088], ["O", "1a", 0.5205, 0.0599, 0.8253], ["O", "1a", 0.7062, 0.52, 0.0094], ["O", "1a", 0.7186, 0.7767, 0.7992], ["O", "1a", 0.7342, 0.262, 0.2416], ["O", "1a", 0.7602, 0.8047, 0.3249], ["O", "1a", 0.7842, 0.2921, 0.7715], ["O", "1a", 0.7892, 0.5424, 0.5531], ["O", "1a", 0.9763, 0.27, 0.5562], ["O", "1a", 0.9788, 0.0036, 0.7436], ["O", "1a", 0.9885, 0.0451, 0.2478]], "relaxed_in": "r²SCAN", "starting_structure": "a guess, made by putting other elements into another crystal's structure, and relaxing or resizing it with learned potentials"}, "ground_state": {"method": "r²SCAN", "program": "dft", "energy_above_hull_meV_per_atom": 2, "magnetic_order": "none"}, "notes_on_the_results": {"notes": ["The valence band comes within 0.02 eV of its top at Γ too."]}, "run_times": {"this_property": ["r²SCAN single point with band energies, 6 runs (40 atoms, 3×3×3 k-mesh): from 30 s (bands at 1 k-point) to 4.1 min (bands at 320 k-points) on 16 vCPUs (AMD EPYC), summing to 15 min.", "BoltzTraP2, band interpolation and Boltzmann transport (40 atoms, 13 bands, 582 irreducible k-points): 12 s on 4 vCPUs (AMD EPYC).", "Together these used 4.0 vCPU-hours."]}}